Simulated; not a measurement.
{"material": "Cmce BaB₂Se₆(001) on Cc Cu₂GeSe₃(010)", "family": "junctions of semiconductors and insulators", "design": {"substrate": "Cu2GeSe3", "film": "BaB2Se6", "fit": 1}, "method": "One abrupt interface between two stoichiometric slabs in vacuum, at 0 K, with the film strained to the substrate. Indices are on the axes of each space group's standard setting. Each crystal was relaxed beforehand in r²SCAN+rVV10 in VASP. The learned potential PET-MAD ranked its faces and endings, and with D3 chose the arrangement, and but for magnetic metals and some other magnets set the film's thinning and inner displacements and each slab's far face, which DFT holds as they are. r²SCAN+rVV10 in our DFT code (PAW, 480 eV, dipole correction) relaxed up to 6 Å on each side of the interface, and the same atoms of each slab alone, for up to three pairs of endings. The values are those of the pair with the highest work of separation less the cost of its two cuts, which is the potential's less what the bare slabs gain in DFT. Band edges are those of the unstrained bulk crystals in HSE06, plus any spin–orbit shift from r²SCAN in VASP, lined up by the atoms' potentials in each slab's middle, and followed to the interface along any field there.", "check_against_measurements": {"summary": "The valence offsets were compared with published measurements on 103 pairs, whatever face was measured, and the conduction offsets on 40, many of them derived from measured gaps. They were 0.91 and 0.93 eV off (root mean square). Half of the valence offsets were within 0.38 eV, but 19 missed by over 1 eV, and the worst by 3.9 eV. Sorted afterwards, those with a face that is said to be made neutral by a partly filled plane, or with a warning of a field, did no better than predicting no change, and those with a gap of over 6 eV were about 1.2 eV off. The work and the dipole are unchecked. About a fifth of the library was added after this comparison: most of its magnets, ordered alloys and semimetals, every crystal of over 24 atoms, and those with Pr, Nd or a noble gas.", "properties": {"valence offset": {"bar": "missed, with a mean error in a change of 0.92 eV, against a bar of 0.35 and 1.76 for predicting no change", "least_change_taken_as_resolved": "0.95 eV"}, "conduction offset": {"bar": "missed, with a mean error in a change of 0.70 eV, against a bar of 0.35 and 1.42 for predicting no change", "least_change_taken_as_resolved": "0.95 eV"}}}, "known_limit": "Our DFT code often warns that a k-mesh, which is shifted off Γ, lacks the crystal's symmetry. For 107 bulk crystals with that warning, the HSE06 gaps were within 0.1 eV of VASP's. Its effect on the slabs is untested.", "warnings": ["Nothing tests how far the two crystals would react in time, or whether this interface could be grown. Other faces, endings or oxygen contents can give very different values."], "substrate": {"formula": "Cu2GeSe3", "space_group": "Cc", "lattice_lengths_A": [6.754, 11.783, 6.797], "face": "(010)", "cells_in_the_ending": 1, "outer_planes_before_relaxing": "CuGeSe₂, Cu₂Se₂ at 1.9 Å", "on_the_relaxed_bare_face": "each element's outermost atom lies at a depth of 0.0 Å for Se, 0.8 Å for Ge and 0.9 Å for Cu", "hse06_gap_eV": 0.48, "r2scan_rvv10_gap_without_spin_orbit_coupling_eV": 0.08, "spin_orbit_coupling_included": true, "bare_ionisation_energy_eV": 5.32, "bare_electron_affinity_eV": 4.84}, "film": {"formula": "BaB2Se6", "space_group": "Cmce", "lattice_lengths_A": [11.283, 7.697, 10.299], "face": "(001)", "cells_in_the_ending": 1, "outer_planes_before_relaxing": "Se, Se₂ at 0.5 Å, BaB₂ at 1.4 Å, Se₂ at 2.4 Å", "on_the_relaxed_bare_face": "each element's outermost atom lies at a depth of 0.0 Å for Se, 1.4 Å for B and 1.6 Å for Ba", "note": "The lattice lengths are the unstrained crystal's, and the bare levels the strained film's.", "hse06_gap_eV": 2.59, "r2scan_rvv10_gap_without_spin_orbit_coupling_eV": 1.95, "spin_orbit_coupling_included": true, "bare_ionisation_energy_eV": 5.95, "bare_electron_affinity_eV": 3.36}, "fit": "1 cell of BaB₂Se₆(001) on 1 of Cu₂GeSe₃(010), with [110] along [100], in 43.4 Å² and 84 atoms; the film is strained by +2.1% and −2.2% in the plane and +0.4% along its normal", "values": {"valence_offset_eV": -0.61, "conduction_offset_eV": 1.5, "work_of_separation_J_per_m2": 0.24, "shortest_distance_across_A": 3.41, "interface_dipole_eV": 0.03, "alignment": "straddling (type I), with the lower conduction edge in Cu₂GeSe₃ and the higher valence edge in Cu₂GeSe₃"}, "standard_errors": {}, "definitions": {"valence_offset_eV": "The film's valence edge less the substrate's.", "conduction_offset_eV": "The film's conduction edge less the substrate's.", "work_of_separation_J_per_m2": "The energy to part the interface into two relaxed slabs, with the film still strained.", "shortest_distance_across_A": "The shortest distance between an atom of the substrate and one of the film.", "interface_dipole_eV": "How far joining raises the film's levels against the substrate's, from where a common vacuum level puts them."}, "search": ["the learned potential PET-MAD, with D3's dispersion, relaxed 32 placings, and has a work of separation of 0.25 J/m² for this one", "Cu₂GeSe₃ ends, before relaxing and in one cell of its face, in CuGeSe₂, Cu₂Se₂ at 1.9 Å", "BaB₂Se₆ ends, before relaxing and in one cell of its face, in Se, Se₂ at 0.5 Å, BaB₂ at 1.4 Å, Se₂ at 2.4 Å"], "other_endings": [], "bonding": "shortest distance across 3.41 Å (Se–Se, the film's atom first); contacts within 1.17 times their covalent radii and 0.7 Å of both atoms' shortest: none", "structure": {"cell_A": [[6.754, 0.0, 0.0], [2.229, 6.421, 0.0], [0.0, 0.0, 56.0]], "symbols": "Se Se Cu Ge Cu Se Se Cu Ge Cu Se Se Se Se Cu Ge Cu Se Se Cu Ge Cu Se Se Se Se Cu Ge Cu Se Se Cu Ge Cu Se Se Se Se Cu Ge Cu Se Se Cu Ge Cu Se Se Se Se Se Ba B B Se Se Se Se Se Se Ba B B Se Se Se Se Se Se Ba B B Se Se Se Se Se Se Ba B B Se Se Se", "substrate_atoms": 48, "positions_from_the_learned_potential_A": [[2.07, 3.98, 6.62], [4.34, 0.84, 6.52], [8.47, 6.19, 7.42], [4.05, 3.0, 7.29], [3.4, 0.12, 8.62], [5.52, 4.11, 8.73], [1.08, 0.87, 8.76], [7.79, 3.29, 8.7], [6.65, 0.15, 10.66], [4.47, 3.2, 10.69], [2.19, 4.08, 10.69], [4.37, 0.82, 10.7], [5.47, 4.04, 12.69], [1.09, 0.86, 12.69], [3.36, 0.0, 12.7], [7.74, 3.35, 12.72], [6.67, 0.03, 14.61], [2.17, 4.08, 14.64], [4.43, 0.86, 14.65], [4.4, 3.24, 14.68], [3.25, 0.14, 16.57], [7.86, 3.21, 16.58], [5.59, 4.07, 16.59], [0.98, 0.83, 16.59], [2.1, 4.04, 18.58], [4.47, 0.86, 18.58], [6.74, 0.0, 18.59], [4.36, 3.35, 18.61], [3.29, 0.03, 20.5], [5.55, 4.08, 20.53], [1.05, 0.86, 20.54], [7.78, 3.24, 20.57], [6.62, 0.14, 22.46], [4.48, 3.21, 22.47], [2.21, 4.07, 22.48], [4.36, 0.83, 22.48], [5.49, 4.03, 24.48], [1.09, 0.87, 24.47], [5.6, 6.42, 24.51], [7.76, 3.36, 24.51], [6.68, 0.05, 26.43], [2.18, 4.07, 26.42], [4.46, 0.94, 26.43], [4.52, 3.38, 26.58], [5.18, 6.23, 27.79], [7.35, 2.98, 27.79], [5.46, 4.1, 28.67], [0.97, 0.76, 28.5], [3.73, 4.97, 49.48], [6.86, 4.3, 49.1], [3.35, 1.79, 49.1], [6.52, 1.04, 47.79], [3.2, 3.55, 48.09], [5.25, 5.01, 48.09], [1.45, 3.97, 47.16], [3.21, 0.39, 47.17], [4.63, 3.72, 46.58], [0.27, 0.34, 44.37], [3.86, 0.78, 43.89], [7.64, 3.47, 43.89], [4.32, 4.16, 42.92], [0.86, 1.69, 42.91], [5.55, 0.21, 42.92], [2.54, 1.12, 41.94], [7.76, 4.85, 41.95], [6.14, 1.56, 41.46], [3.88, 4.77, 39.21], [7.04, 4.34, 38.72], [3.27, 1.64, 38.71], [6.59, 0.96, 37.75], [3.29, 3.42, 37.75], [5.35, 4.9, 37.75], [1.6, 3.99, 36.78], [3.15, 0.26, 36.78], [4.76, 3.55, 36.29], [0.18, 0.47, 34.1], [3.71, 0.7, 33.55], [7.73, 3.55, 33.51], [4.28, 4.23, 32.8], [0.79, 1.75, 32.58], [5.47, 0.28, 32.64], [2.42, 1.04, 31.58], [7.86, 4.96, 31.59], [5.96, 1.73, 31.26]], "relaxed_positions_A": [[2.07, 3.98, 6.62], [4.34, 0.84, 6.52], [8.47, 6.19, 7.42], [4.05, 3.0, 7.29], [3.4, 0.12, 8.62], [5.52, 4.11, 8.73], [1.08, 0.87, 8.76], [7.79, 3.29, 8.7], [6.65, 0.15, 10.66], [4.47, 3.2, 10.69], [2.19, 4.08, 10.69], [4.37, 0.82, 10.7], [5.47, 4.04, 12.69], [1.09, 0.86, 12.69], [3.36, 0.0, 12.7], [7.74, 3.35, 12.72], [6.67, 0.03, 14.61], [2.17, 4.08, 14.64], [4.43, 0.86, 14.65], [4.4, 3.24, 14.68], [3.25, 0.14, 16.57], [7.86, 3.21, 16.58], [5.59, 4.07, 16.59], [0.98, 0.83, 16.59], [2.1, 4.04, 18.58], [4.47, 0.86, 18.58], [6.74, 0.0, 18.59], [4.36, 3.35, 18.61], [3.29, 0.03, 20.5], [5.55, 4.08, 20.53], [1.05, 0.86, 20.54], [7.78, 3.24, 20.57], [6.62, 0.14, 22.46], [4.48, 3.21, 22.47], [2.21, 4.07, 22.48], [4.36, 0.83, 22.48], [5.48, 4.04, 24.48], [1.08, 0.87, 24.48], [5.6, 6.43, 24.51], [7.75, 3.37, 24.5], [6.66, 0.05, 26.44], [2.17, 4.07, 26.42], [4.45, 0.96, 26.43], [4.49, 3.4, 26.59], [5.14, 6.2, 27.73], [7.36, 2.98, 27.82], [5.47, 4.09, 28.66], [0.94, 0.76, 28.49], [3.74, 4.97, 49.46], [6.87, 4.29, 49.08], [3.35, 1.78, 49.09], [6.53, 1.04, 47.78], [3.21, 3.54, 48.07], [5.26, 5.01, 48.08], [1.46, 3.97, 47.14], [3.22, 0.39, 47.15], [4.64, 3.72, 46.56], [0.27, 0.34, 44.36], [3.87, 0.78, 43.87], [7.65, 3.47, 43.87], [4.33, 4.16, 42.9], [0.86, 1.68, 42.9], [5.56, 0.21, 42.9], [2.55, 1.12, 41.92], [7.76, 4.84, 41.93], [6.15, 1.56, 41.44], [3.89, 4.77, 39.19], [7.05, 4.34, 38.7], [3.27, 1.63, 38.7], [6.59, 0.95, 37.73], [3.3, 3.42, 37.73], [5.35, 4.9, 37.73], [1.61, 3.98, 36.76], [3.16, 0.26, 36.76], [4.77, 3.55, 36.27], [0.2, 0.43, 34.09], [3.72, 0.71, 33.56], [7.74, 3.55, 33.51], [4.28, 4.23, 32.79], [0.8, 1.74, 32.58], [5.48, 0.28, 32.63], [2.44, 1.05, 31.58], [7.83, 4.95, 31.58], [5.97, 1.74, 31.27]], "largest_force_eV_per_A": 0.031}, "run_times": ["structure search with the learned potential PET-MAD and D3 (84 atoms): 182 s on 16 vCPUs (Intel Xeon).", "r²SCAN+rVV10 potentials and edges of a bulk crystal in our DFT code, 2 runs (12 to 18 atoms): 7 to 21 s each on 16 vCPUs (AMD EPYC).", "HSE06 band edges of a bulk crystal in our DFT code, 2 runs (12 to 18 atoms): 23 to 28 s each on 16 vCPUs (AMD EPYC, Intel Xeon).", "r²SCAN+rVV10 relaxation of a slab in our DFT code, 3 runs (36 to 84 atoms): 54 to 386 s each on 16 vCPUs (AMD EPYC).", "r²SCAN+rVV10 single point of a slab in our DFT code, 3 runs (36 to 84 atoms): 35 to 137 s each on 16 vCPUs (AMD EPYC)."]}